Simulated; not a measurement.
{"property": "migration barrier, by several methods", "host": "GaAs", "host_structure": "zinc-blende", "defect": "interstitial Zn", "charge": 2, "unpaired_electrons": 0, "definition": "The highest point of the lowest path that was found on which the guest can travel without end in at least one direction, counted from the defect's lowest form (a form is a relaxed local minimum), at a fixed charge and spin. As for diffusion in equilibrium, the path needn't pass through that form, though a guest that starts there has to get out of it first. The guest may take a host atom's site while that atom stays beside it (within 3.3 Å for the lowest form, unless the path has a lower one, and about 4.7 Å on the way, or 0.3 Å more in the larger cell). It leaves out the energy to form the defect, and any trapping at others. That path is r²SCAN's, for travel in all three dimensions. A rough first look in r²SCAN tried the charges +2 and 0. This one was taken as the lowest of those over part of the gap. It needn't be the stable one at a given Fermi level.", "in_every_method": "The structures are r²SCAN's, in fixed supercells on the host's r²SCAN lattice, and the other methods' values are at those. A method shares the doubts of those that it builds on. There is no zero-point, thermal or spin–orbit term, and the two functionals have no added dispersion term. The values are for supercells with no spin polarisation, and a state with opposite moments on two parts of the defect can be lower. A charged cell has a uniform background, and no correction, which would nearly cancel in a barrier.", "check_against_measurements": "The measured barriers were of guests and vacancies, mostly in silicon, all under 2.1 eV, and none of a halogen. RPA+ and CCSD(T) came no nearer than r²SCAN. The search can miss a lower form or path, which no later method would mend, and a measured barrier can include trapping or be along a harder direction.", "methods": [{"method": "r²SCAN", "program": "dft", "how": "Plane-wave PAW DFT, on the host's r²SCAN lattice, with the supercell fixed and all atoms free. Forms were relaxed from many starts and joined by climbing-image elastic bands, in r²SCAN at 420 eV, in 64 sites with 2×2×2 k-points. The search then went on from its low forms and hops in 216 sites with one mean-value k-point. In all it took 39 relaxations and 11 bands in r²SCAN. r²SCAN's barrier is from single points on the deciding structures, at 520 eV with 2×2×2 k-points. Those runs were made earlier, and aren't among the times below.", "known_error": "It missed 20 measured barriers in covalent semiconductors by 0.11 eV on average (at worst 0.75 too low).", "barrier_eV": 0.44}, {"method": "HSE06", "program": "dft", "how": "r²SCAN's value, plus the change from r²SCAN to HSE06 in self-consistent single points, in 64 sites at 520 eV with 2×2×2 k-points.", "known_error": "It missed 20 measured barriers in covalent semiconductors by 0.14 eV on average (at worst 0.76 too low).", "barrier_eV": 0.47}, {"method": "RPA+ on r²SCAN's orbitals", "program": "dft", "how": "r²SCAN's value, plus the change from r²SCAN to exact exchange with random-phase correlation and a local short-range correction, evaluated once on r²SCAN's orbitals. That is for the whole cell of 64 sites at 500 eV, without the cores' correlation, at the one k-point (½, ½, 0).", "known_error": "It missed 19 measured barriers in covalent semiconductors by 0.11 eV on average (at worst 0.78 too low). Another k-point moved its change by up to 0.24 eV in a test with a small gap, and by 0.03 or less in four others.", "barrier_eV": 0.48, "each_run_with_its_scf": ["34.0 minutes on 32 vCPUs, with 25 GiB", "33.9 minutes on 32 vCPUs, with 25 GiB"]}, {"method": "RPA+ on HSE06's orbitals", "program": "dft", "how": "HSE06's value, plus the change from HSE06 to exact exchange with random-phase correlation and a local short-range correction, evaluated once on HSE06's orbitals. That is for the whole cell of 64 sites at 500 eV, without the cores' correlation, at the one k-point (½, ½, 0).", "known_error": "It missed 20 measured barriers in covalent semiconductors by 0.11 eV on average (at worst 0.77 too low). Other k-points moved its change by up to 0.05 eV in five hops in Si and Ge.", "barrier_eV": 0.48, "each_run_with_its_scf": ["45.2 minutes on 32 vCPUs, with 32 GiB", "45.7 minutes on 32 vCPUs, with 33 GiB"]}, {"method": "CCSD(T) embedded in RPA+", "program": "dft", "how": "The value in RPA+ on HSE06's orbitals, plus the change when coupled cluster with singles, doubles and perturbative triples replaces it for a region around the defect, in the same cell and at the same k-point. It keeps about 8 to 11 virtual natural orbitals for each occupied one, with an MP2 correction for more. The rest of the crystal stays in RPA+.", "known_error": "It missed 20 measured barriers in covalent semiconductors by 0.11 eV on average (at worst 0.73 too low). A larger region or more virtual orbitals moved it by up to 0.03 eV in five simple closed-shell hops.", "why_null": "It wasn't run, since a region of whole shells, with all the nearest neighbours of the atoms that change, would have over about 48 occupied orbitals, the limit that was set for these machines' memory.", "barrier_eV": null}], "structures": {"about": "r²SCAN's places in the smaller cell, in Å, of the atoms near the change, at the minimum and then at the saddle, where like atoms are paired by nearness. The saddle needn't lie beside the minimum, so the arrows needn't show a single hop, and an atom's periodic image may be nearer to the guest than the place that is shown.", "unit_cell_ang": [[5.667, 0.0, 0.0], [0.0, 5.667, 0.0], [0.0, 0.0, 5.667]], "supercell_ang": [[0.0, -11.334, 0.0], [-11.334, 0.0, 0.0], [0.0, 0.0, -11.334]], "atoms": ["Zn 0.00 0.00 0.00 → -1.07 -1.07 -1.08", "As -1.45 -1.44 1.45 → -1.43 -1.43 1.44", "As 1.45 -1.44 -1.45 → 1.44 -1.43 -1.43", "As -1.45 1.45 -1.45 → -1.43 1.45 -1.43", "As 1.45 1.45 1.45 → 1.42 1.42 1.42", "Ga -2.93 0.00 0.00 → -3.02 0.09 0.09", "Ga 0.00 -2.92 0.00 → 0.09 -3.02 0.09", "Ga 0.00 0.00 -2.93 → 0.09 0.09 -3.02", "Ga 0.00 0.00 2.92 → 0.02 0.02 2.84", "Ga 2.93 0.00 0.00 → 2.84 0.02 0.02", "Ga 0.00 2.93 0.00 → 0.02 2.84 0.02", "Ga -2.84 -2.84 -2.84 → -2.83 -2.83 -2.83", "As -1.43 -1.43 -4.26 → -1.41 -1.40 -4.27", "As -1.43 -4.26 -1.44 → -1.41 -4.27 -1.41", "As -4.26 -1.43 -1.44 → -4.27 -1.40 -1.41"]}, "run_times": ["r²SCAN single point, in the DFT code, 2 runs (65 atoms): 36 to 39 s each on 16 vCPUs (AMD EPYC).", "HSE06 single point, in the DFT code, 2 runs (65 atoms): 221 to 223 s each on 16 vCPUs (AMD EPYC).", "RPA+ single point on r²SCAN's orbitals, in the DFT code, 2 runs (65 atoms): 2,036 to 2,044 s each on 32 vCPUs (AMD EPYC).", "RPA+ single point on HSE06's orbitals, in the DFT code, 2 runs (65 atoms): 2,711 to 2,743 s each on 32 vCPUs (AMD EPYC)."]}